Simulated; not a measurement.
{"step": "cyclo[CH(SiCl2)CHCHCHCH]* → cyclo[CH(SiCl)CHCHCHCH]* + Cl*", "face": "NiSi₂(111)", "method": "r²SCAN+rVV10 single points in two plane-wave PAW programs, our DFT code and VASP 6.6.1 (at 600 eV, mostly on its GW or hard potentials, with real-space projectors and from a rough start in RPBE), on a saddle and the minima on its two sides, as rev-vdW-DF2 made them from a learned potential's path. They share the slab of 108 atoms, the k-mesh and the smearing. Both values are without spin, so that they can be compared. rev-vdW-DF2 found no moment at the saddle, though r²SCAN may have a lower, magnetic state. The minima needn't be the lowest states of the reactants and products, and a star marks what is adsorbed. This tests the programs, and says nothing of the functional's own error.", "bonded": {"before": "Si to 1 Si; C to 1 Si (×2)", "top": "Si to 1 Ni and 1 Si; Cl to 1 Si; C to 1 Si (×2)", "after": "Si to 1 Ni and 1 Si; Cl to 1 Si; C to 1 Si (×2)"}, "top_above_the_minimum_before_it_eV": {"our DFT code": 0.978, "VASP": 0.986, "difference": "0.008 eV, 0.8% of their mean size"}, "top_above_the_minimum_after_it_eV": {"our DFT code": 0.624, "VASP": 0.638, "difference": "0.014 eV, 2.2% of their mean size"}, "run_times": ["r²SCAN+rVV10 single point on a slab in our DFT code, with a search for lower electronic states, 3 runs (121 atoms): 150 to 326 s each on 16 vCPUs (AMD EPYC)."]}